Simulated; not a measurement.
{"formula": "MnZr3Se6", "space_group": "R-3", "property": "plasma frequency and Fermi velocity", "method": {"name": "r²SCAN", "program": "The DFT code and BoltzTraP2 26.3.1", "known_error": "In our tests on 28 metals, its plasma frequencies missed the measured ones by 13% in the median and were mostly too high, most of all in the magnets Fe and FeSn, at 1.7 and 2.6 times the measured."}, "notes": ["BoltzTraP2 interpolated the bands from 1804 irreducible k-points. The sums over the Fermi surface are at 300 K, without spin–orbit coupling. The plasma frequency is Drude's, unscreened. All electrons are taken to have one mean free path λ, which isn't calculated. Correlations that make electrons heavier are left out.", "These are the figures of the magnetic order that is given, and can change much with that order.", "The remaining notes are on the crystal's structure and ground state.", "Without a U, r²SCAN can turn an insulating sulfide or selenide with moments into a metal, as r²SCAN did GaV₄S₈ in our tests, though most such metals had no gap in HSE06 either.", "r²SCAN can give a metal moments that are too large, or that the real one lacks, and can choose the wrong order."], "structure": {"cell": {"a": 6.52, "c": 19.052}, "sites": [["Mn", "3a", 0, 0, 0], ["Zr", "3b", 0, 0, 0.5], ["Zr", "6c", 0, 0, 0.1674], ["Se", "18f", 0.0001, 0.3319, 0.5855]], "relaxed_in": "r²SCAN", "starting_structure": "a guess, made by putting other elements into another crystal's structure, and relaxing or resizing it with learned potentials"}, "values": {"plasma_frequency_eV": 2.1, "rms_fermi_velocity_1e5_m_per_s": 3.39, "resistivity_times_mean_free_path_1e-16_ohm_m2": 40.3, "lowest_plasma_frequency_eV": 1.05, "highest_plasma_frequency_eV": 2.46, "resistivity_times_mean_free_path_along_best_axis_1e-16_ohm_m2": 29.7, "resistivity_times_mean_free_path_along_worst_axis_1e-16_ohm_m2": 141}, "ground_state": {"method": "r²SCAN", "program": "dft", "energy_above_hull_meV_per_atom": 0, "magnetic_order": "antiferromagnetic"}, "notes_on_the_results": {"notes": ["The plasma frequency is 2.46 eV in the ab plane and 1.05 along c, with a root mean square of 2.10. On their own k-mesh, these sums have 0.34 states per eV and atom at the Fermi level.", "The resistivity times λ is 29.7 × 10⁻¹⁶ Ω m² in the ab plane and 141 along c, with a harmonic mean of 40.3."]}, "run_times": {"this_property": ["r²SCAN single point with band energies, 11 runs (20 atoms, 256 k-points, spin-polarised): from 2.4 min (bands at 86 k-points) to 4.2 min (bands at 320 k-points) on 16 vCPUs (AMD EPYC), summing to 37 min.", "BoltzTraP2, band interpolation and Boltzmann transport, 4 runs (20 atoms, 12 bands): from 4 s (86 irreducible k-points) to 13 s (1,804 irreducible k-points) on 4 vCPUs (AMD EPYC), summing to 27 s.", "Together these used 9.9 vCPU-hours."]}}